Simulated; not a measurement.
{"material": "Cmcm CaAg(010) on P-31m SrSb₂O₆(10-12)", "family": "metals on semiconductors and insulators", "design": {"substrate": "SrSb2O6", "film": "CaAg", "fit": 1}, "method": "One abrupt interface between two stoichiometric slabs in vacuum, at 0 K, with the film strained to the substrate. Indices are on the axes of each space group's standard setting. Each crystal was relaxed beforehand in r²SCAN+rVV10 in VASP. The learned potential PET-MAD ranked its faces and endings, and with D3 chose the arrangement, and but for magnetic metals and some other magnets set the film's thinning and inner displacements and each slab's far face, which DFT holds as they are. r²SCAN+rVV10 in our DFT code (PAW, 480 eV, dipole correction) relaxed up to 6 Å on each side of the interface, and the same atoms of each slab alone, for up to three pairs of endings. The values are those of the pair with the highest work of separation less the cost of its two cuts, which is the potential's less what the bare slabs gain in DFT. Band edges are those of the unstrained bulk crystals in HSE06, plus any spin–orbit shift from r²SCAN in VASP, lined up by the atoms' potentials in each slab's middle, and followed to the interface along any field there.", "check_against_measurements": {"summary": "The barriers were compared with published measurements on 249 pairs, whatever face was measured and with a pair's two barriers related by its measured gap, and were 0.45 eV off for electrons and 0.53 for holes (root mean square), with the largest misses on wide gaps. Their differences between two substrates under one metal beat predicting none, though for electrons only narrowly without the gaps of over 5 eV, but those between two metals on one substrate didn't: they were 0.44 eV off against 0.38, though 70% of those measured at 0.2 eV or more had the right sign. The works were compared with those of 62 pairs, mostly from liquid drops on ceramics or glass and then raised by 28% (the median by which the solid metals' calculated surface energies exceed their liquids' measured surface tensions), and were 0.76 J/m² too high on average, most of all on nitrides, SiC and diamond, and their differences were worse than predicting none (1.04 against 0.54 J/m²). The dipole is unchecked. Where two metals' barriers were calculated to differ by 0.65 eV or more, the measured difference was typically a third of that, so a ranking of metals is the calculation's, and may not hold in real contacts. The 25 electron barriers that were calculated at 0.6 eV or less, with 1.5 eV or more for holes, were 0.5 eV too low on average. About a fifth of the library was added after this comparison: most of its magnets, ordered alloys and semimetals, every crystal of over 24 atoms, and those with Pr, Nd or a noble gas. Eleven electron barriers with those metals, seven of them Cr's, were then 0.77 eV off, or 0.43 without Cr on BN, which was 2.2 eV too low. Three more were stopped unfinished.", "properties": {"electron barrier": {"bar": "missed, with an error in a change of substrate of 0.63 eV, against a bar of 0.40 and 1.31 for predicting no change", "least_change_taken_as_resolved": "0.65 eV"}, "hole barrier": {"bar": "missed, with an error in a change of substrate of 0.80 eV, against a bar of 0.40 and 1.71 for predicting no change", "least_change_taken_as_resolved": "0.8 eV"}}, "failed": {"a barrier's change between two metals on one substrate": "an error of 0.44 eV, against a bar of 0.40 and 0.38 for predicting no change", "work of separation": "an error in a change of 1.04 J/m², against a bar of 0.45 and 0.54 for predicting no change"}}, "known_limit": "Against measurements of liquid metals on crystals with a gap, this method's works of separation did worse than predicting no change. They are those of ideal, clean faces, and can be many times the measured ones, above all on diamond, SiC and nitrides.", "warnings": ["Nothing tests how far the two crystals would react in time, or whether this interface could be grown. Other faces, endings or oxygen contents can give very different values."], "caution": "Some of these results are doubtful; see the notes after them.", "substrate": {"formula": "SrSb2O6", "space_group": "P-31m", "lattice_lengths_A": [5.286, 5.286, 5.347], "face": "(10-12)", "cells_in_the_ending": 1, "outer_planes_before_relaxing": "SbO, O at 0.5 Å, SrO₂ at 1.0 Å, SbO at 1.6 Å", "on_the_relaxed_bare_face": "each element's outermost atom lies at a depth of 0.0 Å for O, 0.7 Å for Sb and 1.1 Å for Sr", "hse06_gap_eV": 4.86, "r2scan_rvv10_gap_without_spin_orbit_coupling_eV": 3.7, "spin_orbit_coupling_included": true, "bare_ionisation_energy_eV": 8.8, "bare_electron_affinity_eV": 3.95}, "film": {"formula": "CaAg", "space_group": "Cmcm", "lattice_lengths_A": [3.979, 11.276, 4.695], "face": "(010)", "cells_in_the_ending": 1, "outer_planes_before_relaxing": "Ca, Ag at 0.8 Å, Ag at 2.4 Å", "on_the_relaxed_bare_face": "each element's outermost atom lies at a depth of 0.0 Å for Ca and 0.8 Å for Ag", "note": "The lattice lengths are the unstrained crystal's, and the bare levels the strained film's.", "bare_work_function_eV": 2.77}, "fit": "6 cells of CaAg(010) on 2 of SrSb₂O₆(10-12), with [10-2] along [1-210], in 112.1 Å² and 216 atoms; the film is strained by +4.2% and −4.1% in the plane and +0.2% along its normal", "values": {"electron_barrier_eV": -0.01, "hole_barrier_eV": 4.86, "work_of_separation_J_per_m2": 2.37, "shortest_distance_across_A": 2.15, "interface_dipole_eV": -1.17}, "standard_errors": {"electron_barrier_eV": 0.2, "hole_barrier_eV": 0.2, "interface_dipole_eV": 0.2}, "definitions": {"electron_barrier_eV": "The substrate's conduction edge less the Fermi level.", "hole_barrier_eV": "The Fermi level less the substrate's valence edge.", "work_of_separation_J_per_m2": "The energy to part the interface into two relaxed slabs, with the film still strained.", "shortest_distance_across_A": "The shortest distance between an atom of the substrate and one of the film.", "interface_dipole_eV": "How far joining raises the film's levels against the substrate's, from where a common vacuum level puts them.", "standard_errors": "Rough allowances for tied endings, a field in a slab, charge in r²SCAN's bands or a semimetal's gap on the k-mesh. They aren't statistical, and leave out the method's own error."}, "search": ["the learned potential PET-MAD, with D3's dispersion, relaxed 32 placings, and has a work of separation of 2.59 J/m² for this one", "SrSb₂O₆ ends, before relaxing and in one cell of its face, in SbO, O at 0.5 Å, SrO₂ at 1.0 Å, SbO at 1.6 Å", "CaAg ends, before relaxing and in one cell of its face, in Ca, Ag at 0.8 Å, Ag at 2.4 Å"], "other_endings": [], "bonding": "shortest distance across 2.15 Å (Ca–O, the film's atom first); contacts within 1.17 times their covalent radii and 0.7 Å of both atoms' shortest: Ca–O 15.2 per nm² at 2.15–2.71 Å, Ag–Sb 1.8 per nm² at 2.85–2.94 Å, Ag–Sr 0.9 per nm² at 3.92 Å", "structure": {"cell_A": [[-10.572, 0.0, 0.0], [-5.286, -10.603, 0.0], [0.0, 0.0, 48.0]], "symbols": "O Sb O O Sr O O Sb O O Sb O O Sr O O Sb O O Sb O O Sr O O Sb O O Sb O O Sr O O Sb O O Sb O O Sr O O Sb O O Sb O O Sr O O Sb O O Sb O O Sr O O Sb O O Sb O O Sr O O Sb O O Sb O O Sr O O Sb O O Sb O O Sr O O Sb O O Sb O O Sr O O Sb O O Sb O O Sr O O Sb O O Sb O O Sr O O Sb O O Sb O O Sr O O Sb O O Sb O O Sr O O Sb O O Sb O O Sr O O Sb O Ca Ag Ag Ca Ca Ag Ag Ca Ca Ag Ag Ca Ca Ag Ag Ca Ca Ag Ag Ca Ca Ag Ag Ca Ca Ag Ag Ca Ca Ag Ag Ca Ca Ag Ag Ca Ca Ag Ag Ca Ca Ag Ag Ca Ca Ag Ag Ca Ca Ag Ag Ca Ca Ag Ag Ca Ca Ag Ag Ca Ca Ag Ag Ca Ca Ag Ag Ca Ca Ag Ag Ca", "substrate_atoms": 144, "positions_from_the_learned_potential_A": [[-7.39, -0.89, 6.95], [-7.66, -2.71, 7.61], [-8.55, -4.19, 6.94], [-9.56, -9.66, 7.75], [-7.97, -6.31, 8.06], [-6.09, -3.41, 8.28], [-6.96, -8.7, 8.31], [-7.96, -10.44, 8.58], [-8.58, -1.74, 9.05], [-9.97, -7.18, 9.21], [-10.58, -9.11, 9.35], [-6.3, -0.2, 9.64], [-6.96, -5.78, 10.18], [-10.59, -2.44, 10.31], [-8.93, -9.81, 10.25], [-9.57, -4.8, 10.71], [-5.29, -6.5, 11.0], [-5.95, -8.37, 11.11], [-7.28, -3.31, 11.62], [-7.94, -5.18, 11.8], [-8.94, -6.9, 12.06], [-9.58, -1.81, 12.47], [-7.93, -9.16, 12.56], [-6.28, -5.91, 12.65], [-6.93, -0.84, 13.04], [-7.93, -2.54, 13.33], [-8.58, -4.42, 13.52], [-9.92, -9.95, 13.91], [-10.57, -1.23, 14.1], [-6.28, -2.93, 14.39], [-6.93, -8.46, 14.78], [-10.57, -5.21, 14.87], [-8.93, -1.96, 14.96], [-9.58, -7.49, 15.35], [-5.29, -9.19, 15.64], [-5.94, -0.47, 15.83], [-7.28, -6.0, 16.22], [-7.93, -7.88, 16.41], [-8.93, -9.58, 16.7], [-9.58, -4.51, 17.09], [-7.93, -1.26, 17.18], [-6.28, -8.61, 17.26], [-6.93, -3.54, 17.66], [-7.93, -5.24, 17.95], [-8.58, -7.12, 18.13], [-9.92, -2.05, 18.53], [-10.57, -3.92, 18.72], [-6.28, -5.63, 19.0], [-6.93, -0.56, 19.4], [-10.57, -7.91, 19.49], [-8.91, -4.62, 19.61], [-9.63, -10.13, 20.1], [-5.29, -1.31, 20.23], [-5.92, -3.18, 20.47], [-7.23, -8.64, 20.96], [-7.91, -10.54, 21.01], [-8.98, -1.66, 21.36], [-9.54, -7.22, 21.92], [-7.89, -3.86, 21.91], [-6.39, -0.86, 21.85], [-6.92, -6.17, 22.73], [-7.86, -7.94, 22.73], [-8.36, -9.86, 22.87], [-9.69, -4.78, 23.64], [-10.54, -6.58, 23.54], [-6.22, -8.43, 23.84], [-7.11, -3.52, 24.48], [-10.5, -10.51, 23.58], [-8.88, -7.4, 24.41], [-9.65, -2.02, 24.66], [-5.21, -2.92, 24.7], [-5.85, -6.43, 25.49], [-2.1, -0.89, 6.95], [-2.37, -2.71, 7.61], [-3.27, -4.19, 6.94], [-14.85, -9.66, 7.75], [-13.26, -6.31, 8.06], [-11.37, -3.41, 8.28], [-12.25, -8.7, 8.31], [-13.25, -10.44, 8.58], [-3.29, -1.74, 9.05], [-4.68, -7.18, 9.21], [-5.29, -9.11, 9.35], [-1.02, -0.2, 9.64], [-12.25, -5.78, 10.18], [-5.3, -2.44, 10.31], [-14.22, -9.81, 10.25], [-4.28, -4.8, 10.71], [-10.58, -6.5, 11.0], [-11.24, -8.37, 11.11], [-1.99, -3.31, 11.62], [-2.65, -5.18, 11.8], [-3.65, -6.9, 12.06], [-4.29, -1.81, 12.47], [-13.22, -9.16, 12.56], [-11.57, -5.91, 12.65], [-1.65, -0.84, 13.04], [-2.64, -2.54, 13.33], [-3.29, -4.42, 13.52], [-15.21, -9.95, 13.91], [-5.29, -1.23, 14.1], [-11.57, -2.93, 14.39], [-12.22, -8.46, 14.78], [-5.29, -5.21, 14.87], [-3.64, -1.96, 14.96], [-4.29, -7.49, 15.35], [-10.57, -9.19, 15.64], [-0.65, -0.47, 15.83], [-12.56, -6.0, 16.22], [-13.22, -7.88, 16.41], [-14.21, -9.58, 16.7], [-4.29, -4.51, 17.09], [-2.64, -1.26, 17.18], [-11.57, -8.61, 17.26], [-12.22, -3.54, 17.66], [-2.64, -5.24, 17.95], [-13.87, -7.12, 18.13], [-4.64, -2.05, 18.53], [-5.29, -3.92, 18.72], [-11.57, -5.63, 19.0], [-1.65, -0.56, 19.4], [-5.29, -7.91, 19.49], [-3.64, -4.64, 19.6], [-14.9, -10.17, 20.03], [-10.58, -1.32, 20.23], [-11.24, -3.18, 20.46], [-12.51, -8.71, 20.93], [-13.24, -10.58, 21.01], [-3.67, -1.61, 21.38], [-4.32, -7.27, 21.95], [-2.67, -3.92, 21.82], [-1.04, -0.79, 21.84], [-12.17, -6.23, 22.43], [-13.18, -7.95, 22.65], [-13.77, -9.85, 22.83], [-4.37, -4.88, 23.58], [-5.19, -6.64, 23.65], [-11.54, -8.36, 23.79], [-1.73, -3.43, 24.17], [-10.57, -0.11, 23.78], [-14.03, -7.44, 24.43], [-5.99, -0.96, 25.53], [-10.64, -3.62, 25.1], [-11.46, -6.1, 25.21], [-7.86, -10.05, 41.06], [-3.89, -2.1, 40.27], [-1.68, -1.22, 38.67], [-4.78, -0.33, 37.89], [-1.69, -1.22, 35.49], [-4.78, -0.34, 34.7], [-11.38, -2.99, 33.06], [-3.9, -2.1, 32.28], [-7.9, -9.99, 29.8], [-3.37, -2.55, 29.09], [-1.59, -1.06, 27.31], [-2.9, -4.97, 25.32], [-9.62, -6.52, 41.06], [-10.94, -9.17, 40.27], [-8.73, -8.29, 38.67], [-11.83, -7.4, 37.89], [-8.74, -8.29, 35.49], [-11.82, -7.4, 34.7], [-7.86, -10.06, 33.06], [-10.94, -9.17, 32.28], [-9.8, -6.52, 30.03], [-11.19, -9.12, 29.1], [-9.13, -7.96, 27.56], [-4.7, -0.58, 27.18], [-14.02, -8.28, 41.06], [-10.06, -0.33, 40.27], [-13.14, -10.06, 38.67], [-5.66, -9.17, 37.89], [-13.15, -10.05, 35.49], [-5.66, -9.17, 34.7], [-6.98, -1.22, 33.06], [-10.06, -0.34, 32.28], [-14.12, -8.17, 29.87], [-10.29, -0.17, 29.14], [-13.46, -10.06, 27.68], [-7.91, -1.97, 26.01], [-11.38, -2.98, 41.06], [-12.7, -5.63, 40.27], [-10.5, -4.75, 38.67], [-3.02, -3.86, 37.89], [-10.5, -4.75, 35.49], [-3.01, -3.87, 34.7], [-9.62, -6.52, 33.06], [-12.71, -5.64, 32.28], [-10.99, -3.01, 29.66], [-12.74, -5.45, 28.95], [-10.31, -5.15, 27.48], [-12.26, -7.95, 26.09], [-5.21, -4.75, 41.06], [-6.53, -7.4, 40.27], [-4.33, -6.52, 38.67], [-7.42, -5.63, 37.89], [-4.34, -6.52, 35.49], [-7.42, -5.64, 34.7], [-14.03, -8.29, 33.06], [-6.54, -7.4, 32.28], [-5.17, -4.73, 30.11], [-6.87, -7.03, 29.09], [-4.48, -6.29, 27.68], [-6.21, -8.46, 26.39], [-6.97, -1.21, 41.06], [-8.29, -3.87, 40.27], [-6.09, -2.99, 38.67], [-9.18, -2.1, 37.89], [-6.1, -2.99, 35.49], [-9.18, -2.1, 34.7], [-5.22, -4.75, 33.06], [-8.3, -3.87, 32.28], [-7.1, -1.35, 29.87], [-7.95, -4.24, 28.8], [-5.49, -3.61, 27.42], [-7.82, -5.44, 25.37]], "relaxed_positions_A": [[-7.39, -0.89, 6.95], [-7.66, -2.71, 7.61], [-8.55, -4.19, 6.94], [-9.56, -9.66, 7.75], [-7.97, -6.31, 8.06], [-6.09, -3.41, 8.28], [-6.96, -8.7, 8.31], [-7.96, -10.44, 8.58], [-8.58, -1.74, 9.05], [-9.97, -7.18, 9.21], [-10.58, -9.11, 9.35], [-6.3, -0.2, 9.64], [-6.96, -5.78, 10.18], [-10.59, -2.44, 10.31], [-8.93, -9.81, 10.25], [-9.57, -4.8, 10.71], [-5.29, -6.5, 11.0], [-5.95, -8.37, 11.11], [-7.28, -3.31, 11.62], [-7.94, -5.18, 11.8], [-8.94, -6.9, 12.06], [-9.58, -1.81, 12.47], [-7.93, -9.16, 12.56], [-6.28, -5.91, 12.65], [-6.93, -0.84, 13.04], [-7.93, -2.54, 13.33], [-8.58, -4.42, 13.52], [-9.92, -9.95, 13.91], [-10.57, -1.23, 14.1], [-6.28, -2.93, 14.39], [-6.93, -8.46, 14.78], [-10.57, -5.21, 14.87], [-8.93, -1.96, 14.96], [-9.58, -7.49, 15.35], [-5.29, -9.19, 15.64], [-5.94, -0.47, 15.83], [-7.28, -6.0, 16.22], [-7.93, -7.88, 16.41], [-8.93, -9.58, 16.7], [-9.58, -4.51, 17.09], [-7.93, -1.26, 17.18], [-6.28, -8.61, 17.26], [-6.93, -3.54, 17.66], [-7.93, -5.24, 17.95], [-8.58, -7.12, 18.13], [-9.92, -2.05, 18.53], [-10.57, -3.92, 18.72], [-6.28, -5.63, 19.0], [-6.93, -0.56, 19.4], [-10.57, -7.91, 19.49], [-8.92, -4.63, 19.59], [-9.62, -10.14, 20.04], [-5.29, -1.3, 20.25], [-5.92, -3.18, 20.46], [-7.25, -8.63, 20.92], [-7.92, -10.53, 21.01], [-8.96, -1.66, 21.33], [-9.55, -7.2, 21.89], [-7.9, -3.84, 22.0], [-6.36, -0.81, 21.86], [-6.91, -6.17, 22.66], [-7.87, -7.92, 22.7], [-8.38, -9.84, 22.84], [-9.69, -4.78, 23.65], [-10.54, -6.56, 23.53], [-6.22, -8.43, 23.78], [-7.08, -3.53, 24.43], [-10.49, -10.48, 23.68], [-8.88, -7.4, 24.37], [-9.61, -2.08, 24.53], [-5.2, -2.92, 24.67], [-5.85, -6.42, 25.44], [-2.1, -0.89, 6.95], [-2.37, -2.71, 7.61], [-3.27, -4.19, 6.94], [-14.85, -9.66, 7.75], [-13.26, -6.31, 8.06], [-11.37, -3.41, 8.28], [-12.25, -8.7, 8.31], [-13.25, -10.44, 8.58], [-3.29, -1.74, 9.05], [-4.68, -7.18, 9.21], [-5.29, -9.11, 9.35], [-1.02, -0.2, 9.64], [-12.25, -5.78, 10.18], [-5.3, -2.44, 10.31], [-14.22, -9.81, 10.25], [-4.28, -4.8, 10.71], [-10.58, -6.5, 11.0], [-11.24, -8.37, 11.11], [-1.99, -3.31, 11.62], [-2.65, -5.18, 11.8], [-3.65, -6.9, 12.06], [-4.29, -1.81, 12.47], [-13.22, -9.16, 12.56], [-11.57, -5.91, 12.65], [-1.65, -0.84, 13.04], [-2.64, -2.54, 13.33], [-3.29, -4.42, 13.52], [-15.21, -9.95, 13.91], [-5.29, -1.23, 14.1], [-11.57, -2.93, 14.39], [-12.22, -8.46, 14.78], [-5.29, -5.21, 14.87], [-3.64, -1.96, 14.96], [-4.29, -7.49, 15.35], [-10.57, -9.19, 15.64], [-0.65, -0.47, 15.83], [-12.56, -6.0, 16.22], [-13.22, -7.88, 16.41], [-14.21, -9.58, 16.7], [-4.29, -4.51, 17.09], [-2.64, -1.26, 17.18], [-11.57, -8.61, 17.26], [-12.22, -3.54, 17.66], [-2.64, -5.24, 17.95], [-13.87, -7.12, 18.13], [-4.64, -2.05, 18.53], [-5.29, -3.92, 18.72], [-11.57, -5.63, 19.0], [-1.65, -0.56, 19.4], [-5.29, -7.91, 19.49], [-3.64, -4.65, 19.58], [-14.89, -10.17, 19.99], [-10.58, -1.31, 20.23], [-11.23, -3.18, 20.44], [-12.53, -8.7, 20.9], [-13.23, -10.57, 21.01], [-3.66, -1.62, 21.35], [-4.32, -7.27, 21.91], [-2.68, -3.93, 21.84], [-1.03, -0.76, 21.84], [-12.16, -6.23, 22.37], [-13.18, -7.93, 22.63], [-13.78, -9.84, 22.81], [-4.37, -4.9, 23.51], [-5.19, -6.64, 23.62], [-11.55, -8.34, 23.77], [-1.74, -3.44, 24.09], [-10.57, -0.12, 23.82], [-14.04, -7.43, 24.39], [-5.97, -1.07, 25.52], [-10.68, -3.58, 25.09], [-11.48, -6.06, 25.17], [-7.88, -10.09, 41.05], [-3.91, -2.14, 40.25], [-1.71, -1.26, 38.66], [-4.8, -0.37, 37.87], [-1.72, -1.26, 35.47], [-4.8, -0.37, 34.69], [-11.41, -3.02, 33.05], [-3.92, -2.14, 32.26], [-7.9, -10.01, 29.79], [-3.33, -2.63, 29.02], [-1.64, -1.05, 27.26], [-2.94, -4.94, 25.32], [-9.64, -6.55, 41.05], [-10.96, -9.21, 40.25], [-8.76, -8.32, 38.66], [-11.85, -7.44, 37.87], [-8.77, -8.32, 35.47], [-11.85, -7.44, 34.69], [-7.89, -10.09, 33.05], [-10.97, -9.21, 32.26], [-9.79, -6.56, 30.0], [-11.25, -9.12, 29.07], [-9.15, -8.04, 27.52], [-4.76, -0.6, 27.24], [-14.05, -8.32, 41.05], [-10.08, -0.37, 40.25], [-13.16, -10.09, 38.66], [-5.69, -9.2, 37.87], [-13.17, -10.09, 35.47], [-5.68, -9.21, 34.69], [-7.01, -1.26, 33.05], [-10.09, -0.37, 32.26], [-14.16, -8.17, 29.85], [-10.32, -0.19, 29.09], [-13.5, -10.06, 27.65], [-7.94, -1.98, 25.99], [-11.41, -3.02, 41.05], [-12.72, -5.67, 40.25], [-10.52, -4.79, 38.66], [-3.04, -3.9, 37.87], [-10.53, -4.79, 35.47], [-3.04, -3.91, 34.69], [-9.65, -6.56, 33.05], [-12.73, -5.67, 32.26], [-10.97, -3.07, 29.58], [-12.77, -5.46, 28.9], [-10.33, -5.29, 27.46], [-12.3, -7.88, 26.12], [-5.24, -4.79, 41.05], [-6.56, -7.44, 40.25], [-4.35, -6.56, 38.66], [-7.45, -5.67, 37.87], [-4.36, -6.56, 35.47], [-7.45, -5.67, 34.69], [-14.05, -8.33, 33.05], [-6.57, -7.44, 32.26], [-5.21, -4.76, 30.09], [-6.91, -7.04, 29.02], [-4.51, -6.33, 27.65], [-6.22, -8.46, 26.37], [-7.0, -1.25, 41.05], [-8.32, -3.9, 40.25], [-6.12, -3.02, 38.66], [-9.21, -2.13, 37.87], [-6.13, -3.02, 35.47], [-9.21, -2.14, 34.69], [-5.24, -4.79, 33.05], [-8.33, -3.91, 32.26], [-7.16, -1.4, 29.84], [-7.97, -4.27, 28.69], [-5.49, -3.63, 27.42], [-7.83, -5.44, 25.39]], "largest_force_eV_per_A": 0.044}, "notes_on_the_results": {"warnings": ["The Fermi level has reached r²SCAN's own conduction band, whose carriers hold it back, so the barriers are less sure. The edges are read just behind the relaxed atoms.", "A negative barrier's size isn't reliable, since the edges were corrected after the charge had settled, and the k-mesh misses the band's extremum. It means that there is little or no barrier, and that the other is about the gap.", "The joined cell has rearranged, moving an atom of O in SrSb₂O₆ by 2.3 Å and an atom of Ca in CaAg by 1.7 Å, and another search could end elsewhere.", "The crystals have begun to react or mix, and the values include that. These atoms have lost at least half of their shortest bonds to their own crystal, and are bonded to the other: 2 O of SrSb₂O₆ (from Sb to Ca) and 1 Ca of CaAg (from Ag to O)."]}, "run_times": ["structure search with the learned potential PET-MAD and D3 (216 atoms): 540 s on 16 vCPUs (AMD EPYC).", "r²SCAN+rVV10 potentials and edges of a bulk crystal in our DFT code (9 atoms): 5 s on 16 vCPUs (AMD EPYC).", "HSE06 band edges of a bulk crystal in our DFT code (9 atoms): 9 s on 16 vCPUs (AMD EPYC).", "r²SCAN+rVV10 relaxation of a slab in our DFT code, 2 runs (144 to 216 atoms): 212 to 998 s each on 16 vCPUs (Intel Xeon).", "r²SCAN+rVV10 single point of a slab in our DFT code (216 atoms): 377 s on 60 vCPUs (Intel Xeon).", "r²SCAN+rVV10 single point of a slab in our DFT code (144 atoms): 254 s on 16 vCPUs (Intel Xeon).", "r²SCAN+rVV10 relaxation of a slab in our DFT code (72 atoms): 136 s on 16 vCPUs (Intel Xeon).", "r²SCAN+rVV10 single point of a slab in our DFT code (72 atoms): 494 s on 16 vCPUs (Intel Xeon)."]}